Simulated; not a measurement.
{"series": "Wet etching by HF with HCl, with 3 further water molecules: Si(OH)₃ bound to a glass's dopant through O", "what_changes": "the group that leaves", "about": "These values are gathered from the members' own records, and the series may have further members that aren't given here. A pair of members is compared in the methods that have both. The methods disagree on it if two put it in opposite orders, each by more than any stated margin, and it's otherwise too close to tell if one is within that margin. Signs are counted likewise. A percentage is null where the mean size is within the margin. Agreement between methods doesn't show that they're right.", "quantities": [{"quantity": "the free-energy barrier at 25 °C, in kJ/mol, as the largest rise from the separate reactants, their complex or an intermediate", "methods_and_checks": ["Each cluster is a free molecule, whose name gives the bond that breaks after a dash, or as atoms 1 and 2 of its SMILES, and one step's rate isn't a film's etch rate. The functionals' values are def2-TZVPD single points by PySCF 2.15.1, in SMD water unless another continuum is named, on B3LYP-D4's structures, which a learned potential proposed, and with B3LYP-D4's vibrations. Any CCSD(T) is Psi4 1.11's DLPNO, with MP2's correction to the basis limit and ωB97M-V's solvation. The separate reactants are the cluster alone, and the etchant with its waters, each at 1 mol/L but for water, which is pure. Every method's barrier is along the path whose top is the lowest found by ωB97M-V, though it may start from a minimum beside that path, and every method's highest free energy is on that same path, which needn't be the lowest by the other methods. These calculations missed their check against measurements. ωB97M-V's barriers are 13 kJ/mol (17%) off on average for molecules in water, and order 49 of 53 clearly different pairs rightly, but its differences are about as far off as the measured ones are large. Against films' etch rates it's 27 kJ/mol (30%) off for Si, Ge and their compounds, and 44 (54%) too low for metals' oxides. It orders only 24 of 35 clear pairs of films rightly, and wrongly makes nitride faster than silica in dilute HF, and Ge slower than Si in H₂O₂.", "The etchant's parts start together, and the cost of bringing them together from a dilute bath is left out."], "members": [{"member": "Si(OH)₃–OSi(OH)₃", "note": "Associative. Its zero leaves out the coming together of Cl⁻, H₃O⁺ and HF from a dilute bath, whose free energy is +45 kJ/mol by ωB97M-V at 1 mol/L, from three waters round each.", "ωB97M-V": 48.8, "PBE0-D3(BJ)": 49.5, "r²SCAN-D4": 42.8, "LC-ωPBE-D3(BJ)": 53.5, "ωB97M-V in C-PCM": 51.2}, {"member": "Si(OH)₃–OB(OH)₂", "note": "Associative. Its zero leaves out the coming together of Cl⁻, H₃O⁺ and HF from a dilute bath, whose free energy is +45 kJ/mol by ωB97M-V at 1 mol/L, from three waters round each.", "ωB97M-V": 51.4, "PBE0-D3(BJ)": 54.4, "r²SCAN-D4": 47.2, "LC-ωPBE-D3(BJ)": 56.9, "ωB97M-V in C-PCM": 58.3}, {"member": "Si(OH)₃–OB(OH)₃⁻", "note": "Associative. Its zero leaves out the coming together of Cl⁻, H₃O⁺ and HF from a dilute bath, whose free energy is +45 kJ/mol by ωB97M-V at 1 mol/L, from three waters round each.", "ωB97M-V": 40.1, "PBE0-D3(BJ)": 50.8, "r²SCAN-D4": 45.0, "LC-ωPBE-D3(BJ)": 45.6, "ωB97M-V in C-PCM": 38.2}, {"member": "Si(OH)₃–OPO(OH)₂", "note": "Associative. Its zero leaves out the coming together of Cl⁻, H₃O⁺ and HF from a dilute bath, whose free energy is +45 kJ/mol by ωB97M-V at 1 mol/L, from three waters round each.", "ωB97M-V": 39.8, "PBE0-D3(BJ)": 46.9, "r²SCAN-D4": 39.1, "LC-ωPBE-D3(BJ)": 44.7, "ωB97M-V in C-PCM": 50.1}, {"member": "Si(OH)₃–OAs(OH)₂", "note": "Associative. Its zero leaves out the coming together of Cl⁻, H₃O⁺ and HF from a dilute bath, whose free energy is +45 kJ/mol by ωB97M-V at 1 mol/L, from three waters round each.", "ωB97M-V": 42.8, "PBE0-D3(BJ)": 45.3, "r²SCAN-D4": 41.0, "LC-ωPBE-D3(BJ)": 46.1, "ωB97M-V in C-PCM": 40.2}, {"member": "Si(OH)₃–OGe(OH)₃", "note": "Associative. Its zero leaves out the coming together of Cl⁻, H₃O⁺ and HF from a dilute bath, whose free energy is +45 kJ/mol by ωB97M-V at 1 mol/L, from three waters round each.", "ωB97M-V": 52.2, "PBE0-D3(BJ)": 55.2, "r²SCAN-D4": 48.5, "LC-ωPBE-D3(BJ)": 59.6, "ωB97M-V in C-PCM": 60.5}], "agreement": {"margin": 4.0, "all methods": {"on_each_member's_sign": {"agree": 6, "disagree": 0}, "on_each_pair's_order": {"agree": 4, "disagree": 1, "too_close_to_tell": 10}}, "PBE0-D3(BJ) against ωB97M-V": {"on_each_member's_sign": {"agree": 6, "disagree": 0}, "on_each_pair's_order": {"agree": 6, "disagree": 0, "too_close_to_tell": 9}, "mean_difference": 4.5, "mean_absolute_difference_as_percent_of_the_mean_size": 9.8, "mean_absolute_difference_in_changes_between_members_as_percent_of_their_mean_size": 62.6}, "r²SCAN-D4 against ωB97M-V": {"on_each_member's_sign": {"agree": 6, "disagree": 0}, "on_each_pair's_order": {"agree": 4, "disagree": 0, "too_close_to_tell": 11}, "mean_difference": -1.92, "mean_absolute_difference_as_percent_of_the_mean_size": 7.7, "mean_absolute_difference_in_changes_between_members_as_percent_of_their_mean_size": 65.7}, "LC-ωPBE-D3(BJ) against ωB97M-V": {"on_each_member's_sign": {"agree": 6, "disagree": 0}, "on_each_pair's_order": {"agree": 9, "disagree": 0, "too_close_to_tell": 6}, "mean_difference": 5.22, "mean_absolute_difference_as_percent_of_the_mean_size": 11.4, "mean_absolute_difference_in_changes_between_members_as_percent_of_their_mean_size": 23.1}, "ωB97M-V in C-PCM against ωB97M-V": {"on_each_member's_sign": {"agree": 6, "disagree": 0}, "on_each_pair's_order": {"agree": 8, "disagree": 0, "too_close_to_tell": 7}, "mean_difference": 3.9, "mean_absolute_difference_as_percent_of_the_mean_size": 11.8, "mean_absolute_difference_in_changes_between_members_as_percent_of_their_mean_size": 97.7}}}, {"quantity": "the path's highest free energy above the separate reactants at 25 °C, in kJ/mol", "methods_and_checks": ["Each cluster is a free molecule, whose name gives the bond that breaks after a dash, or as atoms 1 and 2 of its SMILES, and one step's rate isn't a film's etch rate. The functionals' values are def2-TZVPD single points by PySCF 2.15.1, in SMD water unless another continuum is named, on B3LYP-D4's structures, which a learned potential proposed, and with B3LYP-D4's vibrations. Any CCSD(T) is Psi4 1.11's DLPNO, with MP2's correction to the basis limit and ωB97M-V's solvation. The separate reactants are the cluster alone, and the etchant with its waters, each at 1 mol/L but for water, which is pure. Every method's barrier is along the path whose top is the lowest found by ωB97M-V, though it may start from a minimum beside that path, and every method's highest free energy is on that same path, which needn't be the lowest by the other methods. These calculations missed their check against measurements. ωB97M-V's barriers are 13 kJ/mol (17%) off on average for molecules in water, and order 49 of 53 clearly different pairs rightly, but its differences are about as far off as the measured ones are large. Against films' etch rates it's 27 kJ/mol (30%) off for Si, Ge and their compounds, and 44 (54%) too low for metals' oxides. It orders only 24 of 35 clear pairs of films rightly, and wrongly makes nitride faster than silica in dilute HF, and Ge slower than Si in H₂O₂.", "The etchant's parts start together, and the cost of bringing them together from a dilute bath is left out."], "members": [{"member": "Si(OH)₃–OSi(OH)₃", "ωB97M-V": 48.8, "PBE0-D3(BJ)": 49.5, "r²SCAN-D4": 42.8, "LC-ωPBE-D3(BJ)": 53.5, "ωB97M-V in C-PCM": 51.2}, {"member": "Si(OH)₃–OB(OH)₂", "ωB97M-V": 51.4, "PBE0-D3(BJ)": 54.4, "r²SCAN-D4": 47.2, "LC-ωPBE-D3(BJ)": 56.9, "ωB97M-V in C-PCM": 58.3}, {"member": "Si(OH)₃–OB(OH)₃⁻", "ωB97M-V": 10.0, "PBE0-D3(BJ)": 17.0, "r²SCAN-D4": 10.9, "LC-ωPBE-D3(BJ)": 18.3, "ωB97M-V in C-PCM": -12.5}, {"member": "Si(OH)₃–OPO(OH)₂", "ωB97M-V": 28.2, "PBE0-D3(BJ)": 26.4, "r²SCAN-D4": 19.3, "LC-ωPBE-D3(BJ)": 30.7, "ωB97M-V in C-PCM": 38.6}, {"member": "Si(OH)₃–OAs(OH)₂", "ωB97M-V": 42.8, "PBE0-D3(BJ)": 45.3, "r²SCAN-D4": 41.0, "LC-ωPBE-D3(BJ)": 46.1, "ωB97M-V in C-PCM": 40.2}, {"member": "Si(OH)₃–OGe(OH)₃", "ωB97M-V": 52.2, "PBE0-D3(BJ)": 55.2, "r²SCAN-D4": 48.5, "LC-ωPBE-D3(BJ)": 59.6, "ωB97M-V in C-PCM": 60.5}], "agreement": {"margin": 4.0, "all methods": {"on_each_member's_sign": {"agree": 5, "disagree": 1}, "on_each_pair's_order": {"agree": 10, "disagree": 0, "too_close_to_tell": 5}}, "PBE0-D3(BJ) against ωB97M-V": {"on_each_member's_sign": {"agree": 6, "disagree": 0}, "on_each_pair's_order": {"agree": 12, "disagree": 0, "too_close_to_tell": 3}, "mean_difference": 2.4, "mean_absolute_difference_as_percent_of_the_mean_size": 7.7, "mean_absolute_difference_in_changes_between_members_as_percent_of_their_mean_size": 17.9}, "r²SCAN-D4 against ωB97M-V": {"on_each_member's_sign": {"agree": 6, "disagree": 0}, "on_each_pair's_order": {"agree": 11, "disagree": 0, "too_close_to_tell": 4}, "mean_difference": -3.95, "mean_absolute_difference_as_percent_of_the_mean_size": 10.9, "mean_absolute_difference_in_changes_between_members_as_percent_of_their_mean_size": 21.7}, "LC-ωPBE-D3(BJ) against ωB97M-V": {"on_each_member's_sign": {"agree": 6, "disagree": 0}, "on_each_pair's_order": {"agree": 12, "disagree": 0, "too_close_to_tell": 3}, "mean_difference": 5.28, "mean_absolute_difference_as_percent_of_the_mean_size": 13.6, "mean_absolute_difference_in_changes_between_members_as_percent_of_their_mean_size": 14.7}, "ωB97M-V in C-PCM against ωB97M-V": {"on_each_member's_sign": {"agree": 5, "disagree": 1}, "on_each_pair's_order": {"agree": 11, "disagree": 0, "too_close_to_tell": 4}, "mean_difference": 0.483, "mean_absolute_difference_as_percent_of_the_mean_size": 22.8, "mean_absolute_difference_in_changes_between_members_as_percent_of_their_mean_size": 70.4}}}]}